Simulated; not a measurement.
{"material": "F-43m AlAs(110) on I-42d ZnCN₂(110)", "family": "junctions of semiconductors and insulators", "design": {"substrate": "ZnCN2", "film": "AlAs", "fit": 1}, "method": "One abrupt interface between two stoichiometric slabs in vacuum, at 0 K, with the film strained to the substrate. Indices are on the axes of each space group's standard setting. Each crystal was relaxed beforehand in r²SCAN+rVV10 in VASP. The learned potential PET-MAD ranked its faces and endings, and with D3 chose the arrangement, and but for magnetic metals and some other magnets set the film's thinning and inner displacements and each slab's far face, which DFT holds as they are. r²SCAN+rVV10 in our DFT code (PAW, 480 eV, dipole correction) relaxed up to 6 Å on each side of the interface, and the same atoms of each slab alone, for up to three pairs of endings. The values are those of the pair with the highest work of separation less the cost of its two cuts, which is the potential's less what the bare slabs gain in DFT. Band edges are those of the unstrained bulk crystals in HSE06, plus any spin–orbit shift from r²SCAN in VASP, lined up by the atoms' potentials in each slab's middle, and followed to the interface along any field there.", "check_against_measurements": {"summary": "The valence offsets were compared with published measurements on 103 pairs, whatever face was measured, and the conduction offsets on 40, many of them derived from measured gaps. They were 0.91 and 0.93 eV off (root mean square). Half of the valence offsets were within 0.38 eV, but 19 missed by over 1 eV, and the worst by 3.9 eV. Sorted afterwards, those with a face that is said to be made neutral by a partly filled plane, or with a warning of a field, did no better than predicting no change, and those with a gap of over 6 eV were about 1.2 eV off. The work and the dipole are unchecked. About a fifth of the library was added after this comparison: most of its magnets, ordered alloys and semimetals, every crystal of over 24 atoms, and those with Pr, Nd or a noble gas.", "properties": {"valence offset": {"bar": "missed, with a mean error in a change of 0.92 eV, against a bar of 0.35 and 1.76 for predicting no change", "least_change_taken_as_resolved": "0.95 eV"}, "conduction offset": {"bar": "missed, with a mean error in a change of 0.70 eV, against a bar of 0.35 and 1.42 for predicting no change", "least_change_taken_as_resolved": "0.95 eV"}}}, "known_limit": "Our DFT code often warns that a k-mesh, which is shifted off Γ, lacks the crystal's symmetry. For 107 bulk crystals with that warning, the HSE06 gaps were within 0.1 eV of VASP's. Its effect on the slabs is untested.", "warnings": ["Nothing tests how far the two crystals would react in time, or whether this interface could be grown. Other faces, endings or oxygen contents can give very different values."], "caution": "Some of these results are doubtful; see the notes after them.", "substrate": {"formula": "ZnCN2", "space_group": "I-42d", "lattice_lengths_A": [8.693, 8.693, 5.449], "face": "(110)", "cells_in_the_ending": 1, "outer_planes_before_relaxing": "N, ZnC at 0.5 Å, N₂ at 0.8 Å, ZnC at 1.1 Å", "on_the_relaxed_bare_face": "each element's outermost atom lies at a depth of 0.0 Å for N, 0.3 Å for C and 0.9 Å for Zn", "hse06_gap_eV": 4.92, "r2scan_rvv10_gap_without_spin_orbit_coupling_eV": 3.79, "spin_orbit_coupling_included": true, "bare_ionisation_energy_eV": 7.4, "bare_electron_affinity_eV": 2.48}, "film": {"formula": "AlAs", "space_group": "F-43m", "lattice_lengths_A": [5.667, 5.667, 5.667], "face": "(110)", "cells_in_the_ending": 1, "outer_planes_before_relaxing": "AlAs, AlAs at 2.0 Å", "on_the_relaxed_bare_face": "each element's outermost atom lies at a depth of 0.0 Å for As and 0.7 Å for Al", "note": "The lattice lengths are the unstrained crystal's, and the bare levels the strained film's.", "hse06_gap_eV": 1.98, "r2scan_rvv10_gap_without_spin_orbit_coupling_eV": 1.76, "spin_orbit_coupling_included": true, "bare_ionisation_energy_eV": 5.71, "bare_electron_affinity_eV": 3.73}, "fit": "3 cells of AlAs(110) on 2 of ZnCN₂(110), with [001] along [001], in 67.0 Å² and 150 atoms; the film is strained by +2.3% and −3.9% in the plane and +1.1% along its normal", "values": {"valence_offset_eV": 1.8, "conduction_offset_eV": -1.14, "work_of_separation_J_per_m2": 0.76, "shortest_distance_across_A": 1.91, "interface_dipole_eV": 0.11, "alignment": "straddling (type I), with the lower conduction edge in AlAs and the higher valence edge in AlAs"}, "standard_errors": {}, "definitions": {"valence_offset_eV": "The film's valence edge less the substrate's.", "conduction_offset_eV": "The film's conduction edge less the substrate's.", "work_of_separation_J_per_m2": "The energy to part the interface into two relaxed slabs, with the film still strained.", "shortest_distance_across_A": "The shortest distance between an atom of the substrate and one of the film.", "interface_dipole_eV": "How far joining raises the film's levels against the substrate's, from where a common vacuum level puts them."}, "search": ["the learned potential PET-MAD, with D3's dispersion, relaxed 32 placings, and has a work of separation of 0.71 J/m² for this one", "ZnCN₂ ends, before relaxing and in one cell of its face, in N, ZnC at 0.5 Å, N₂ at 0.8 Å, ZnC at 1.1 Å", "AlAs ends, before relaxing and in one cell of its face, in AlAs, AlAs at 2.0 Å"], "other_endings": [], "bonding": "shortest distance across 1.91 Å (Al–N, the film's atom first); contacts within 1.17 times their covalent radii and 0.7 Å of both atoms' shortest: Al–N 4.5 per nm² at 1.91–1.98 Å, As–Zn 4.5 per nm² at 2.39–2.71 Å", "structure": {"cell_A": [[5.449, 0.0, 0.0], [0.0, 12.293, 0.0], [0.0, 0.0, 48.0]], "symbols": "N C Zn N N Zn C N N C Zn N N Zn C N N C Zn N N Zn C N N C Zn N N Zn C N N C Zn N N Zn C N N C Zn N N Zn C N N C Zn N N Zn C N N C Zn N N Zn C N N C Zn N N Zn C N N C Zn N N Zn C N N C Zn N N Zn C N N C Zn N N Zn C N Al As Al As Al As Al As Al As Al As Al As Al As Al As Al As Al As Al As Al As Al As Al As Al As Al As Al As Al As Al As Al As Al As Al As Al As Al As Al As Al As", "substrate_atoms": 96, "positions_from_the_learned_potential_A": [[3.7, 1.43, 6.55], [4.8, 1.83, 6.78], [0.6, 4.11, 7.36], [0.51, 2.26, 6.98], [4.52, 5.27, 7.3], [2.04, 1.15, 7.42], [3.39, 4.94, 7.65], [2.29, 4.68, 8.09], [2.24, 1.42, 9.48], [3.36, 1.14, 9.87], [2.04, 4.97, 10.07], [4.48, 0.79, 10.23], [0.43, 3.85, 10.32], [0.66, 1.84, 10.57], [4.77, 4.22, 10.68], [3.67, 4.55, 11.09], [0.93, 1.61, 12.55], [2.04, 1.95, 12.94], [3.41, 4.33, 13.07], [3.16, 2.33, 13.27], [1.8, 5.41, 13.43], [4.77, 1.26, 13.63], [0.68, 5.02, 13.76], [5.02, 4.69, 14.15], [5.02, 1.46, 15.63], [0.68, 1.13, 16.01], [4.77, 4.89, 16.15], [1.8, 0.74, 16.35], [3.16, 3.81, 16.5], [3.41, 1.82, 16.7], [2.04, 4.2, 16.84], [0.93, 4.53, 17.22], [3.76, 1.5, 18.73], [4.88, 1.81, 19.14], [0.73, 4.16, 19.17], [0.54, 2.18, 19.52], [4.63, 5.35, 19.5], [2.23, 1.18, 19.98], [3.52, 4.91, 19.76], [2.42, 4.52, 20.1], [2.92, 1.41, 21.92], [3.96, 1.28, 22.55], [2.23, 4.84, 22.04], [4.94, 1.17, 23.31], [0.66, 3.73, 22.39], [1.36, 2.03, 23.26], [5.05, 4.26, 22.66], [4.01, 4.83, 23.01], [0.98, 7.58, 6.55], [2.07, 7.97, 6.78], [3.33, 10.26, 7.36], [3.23, 8.4, 6.98], [1.79, 11.42, 7.3], [4.77, 7.3, 7.42], [0.67, 11.08, 7.65], [5.01, 10.82, 8.09], [4.97, 7.56, 9.48], [0.64, 7.28, 9.87], [4.77, 11.12, 10.07], [1.76, 6.94, 10.23], [3.15, 9.99, 10.32], [3.39, 7.99, 10.57], [2.05, 10.37, 10.68], [0.94, 10.69, 11.09], [3.65, 7.76, 12.55], [4.77, 8.1, 12.94], [0.68, 10.48, 13.07], [0.43, 8.48, 13.27], [4.52, 11.55, 13.43], [2.04, 7.4, 13.63], [3.41, 11.17, 13.76], [2.29, 10.83, 14.15], [2.29, 7.61, 15.63], [3.41, 7.27, 16.01], [2.04, 11.04, 16.15], [4.52, 6.89, 16.35], [0.43, 9.96, 16.5], [0.68, 7.96, 16.7], [4.77, 10.35, 16.84], [3.65, 10.68, 17.22], [0.84, 7.8, 18.7], [1.96, 8.12, 19.05], [3.29, 10.52, 19.16], [3.08, 8.51, 19.32], [1.67, 11.51, 19.79], [4.63, 7.35, 19.59], [0.55, 11.13, 20.09], [4.86, 10.78, 20.39], [4.57, 7.68, 21.69], [0.21, 7.14, 21.95], [4.21, 9.86, 21.97], [1.3, 6.64, 22.11], [2.27, 9.56, 22.41], [2.85, 7.6, 22.85], [1.23, 9.73, 23.0], [0.09, 9.82, 23.5], [3.88, 5.16, 40.78], [2.76, 7.2, 41.45], [1.59, 7.2, 39.29], [0.23, 5.15, 39.17], [4.29, 5.16, 37.15], [2.92, 7.2, 37.2], [1.58, 7.2, 35.15], [0.23, 5.15, 35.15], [4.31, 5.15, 33.12], [2.95, 7.2, 33.12], [1.58, 7.2, 31.1], [0.23, 5.15, 31.1], [4.33, 5.18, 29.01], [2.92, 7.19, 29.04], [1.57, 7.21, 26.95], [0.17, 5.13, 26.88], [3.91, 5.04, 24.97], [3.2, 7.36, 25.14], [3.88, 9.26, 40.78], [2.76, 11.3, 41.45], [1.59, 11.3, 39.29], [0.23, 9.25, 39.17], [4.29, 9.25, 37.15], [2.92, 11.3, 37.2], [1.58, 11.3, 35.15], [0.23, 9.25, 35.15], [4.31, 9.25, 33.12], [2.95, 11.3, 33.12], [1.58, 11.3, 31.1], [0.23, 9.25, 31.1], [4.31, 9.23, 29.06], [3.0, 11.3, 29.15], [1.72, 11.33, 27.09], [0.34, 9.31, 27.14], [4.51, 9.58, 25.11], [2.85, 11.33, 25.01], [3.88, 1.06, 40.78], [2.76, 3.11, 41.45], [1.59, 3.1, 39.29], [0.23, 1.05, 39.17], [4.29, 1.06, 37.15], [2.92, 3.11, 37.2], [1.58, 3.1, 35.15], [0.23, 1.06, 35.15], [4.31, 1.06, 33.12], [2.95, 3.11, 33.12], [1.58, 3.1, 31.1], [0.23, 1.06, 31.1], [4.29, 1.06, 29.08], [2.96, 3.13, 29.1], [1.48, 3.08, 27.16], [0.23, 1.01, 27.1], [4.22, 0.98, 25.13], [2.71, 2.91, 25.15]], "relaxed_positions_A": [[3.7, 1.43, 6.55], [4.8, 1.83, 6.78], [0.6, 4.11, 7.36], [0.51, 2.26, 6.98], [4.52, 5.27, 7.3], [2.04, 1.15, 7.42], [3.39, 4.94, 7.65], [2.29, 4.68, 8.09], [2.24, 1.42, 9.48], [3.36, 1.14, 9.87], [2.04, 4.97, 10.07], [4.48, 0.79, 10.23], [0.43, 3.85, 10.32], [0.66, 1.84, 10.57], [4.77, 4.22, 10.68], [3.67, 4.55, 11.09], [0.93, 1.61, 12.55], [2.04, 1.95, 12.94], [3.41, 4.33, 13.07], [3.16, 2.33, 13.27], [1.8, 5.41, 13.43], [4.77, 1.26, 13.63], [0.68, 5.02, 13.76], [5.02, 4.69, 14.15], [5.02, 1.46, 15.63], [0.68, 1.13, 16.01], [4.77, 4.89, 16.15], [1.8, 0.74, 16.35], [3.16, 3.81, 16.5], [3.41, 1.82, 16.7], [2.04, 4.2, 16.84], [0.93, 4.53, 17.22], [3.73, 1.49, 18.71], [4.85, 1.81, 19.12], [0.74, 4.19, 19.19], [0.5, 2.2, 19.49], [4.63, 5.36, 19.39], [2.18, 1.2, 19.97], [3.54, 4.89, 19.69], [2.46, 4.46, 20.08], [2.98, 1.44, 21.85], [4.03, 1.29, 22.46], [2.31, 4.83, 22.03], [5.01, 1.13, 23.21], [0.71, 3.69, 22.29], [1.42, 2.06, 23.24], [5.12, 4.22, 22.6], [4.09, 4.77, 22.99], [0.98, 7.58, 6.55], [2.07, 7.97, 6.78], [3.33, 10.26, 7.36], [3.23, 8.4, 6.98], [1.79, 11.42, 7.3], [4.77, 7.3, 7.42], [0.67, 11.08, 7.65], [5.01, 10.82, 8.09], [4.97, 7.56, 9.48], [0.64, 7.28, 9.87], [4.77, 11.12, 10.07], [1.76, 6.94, 10.23], [3.15, 9.99, 10.32], [3.39, 7.99, 10.57], [2.05, 10.37, 10.68], [0.94, 10.69, 11.09], [3.65, 7.76, 12.55], [4.77, 8.1, 12.94], [0.68, 10.48, 13.07], [0.43, 8.48, 13.27], [4.52, 11.55, 13.43], [2.04, 7.4, 13.63], [3.41, 11.17, 13.76], [2.29, 10.83, 14.15], [2.29, 7.61, 15.63], [3.41, 7.27, 16.01], [2.04, 11.04, 16.15], [4.52, 6.89, 16.35], [0.43, 9.96, 16.5], [0.68, 7.96, 16.7], [4.77, 10.35, 16.84], [3.65, 10.68, 17.22], [0.86, 7.81, 18.69], [1.98, 8.15, 19.03], [3.24, 10.56, 19.23], [3.11, 8.55, 19.28], [1.55, 11.53, 19.81], [4.65, 7.38, 19.61], [0.42, 11.24, 20.2], [4.72, 11.0, 20.56], [4.64, 7.47, 21.62], [0.3, 7.02, 21.9], [3.91, 10.62, 22.4], [1.42, 6.6, 22.08], [2.18, 9.58, 22.25], [2.96, 7.72, 22.66], [1.13, 9.69, 22.86], [0.05, 9.77, 23.44], [3.95, 5.12, 40.71], [2.83, 7.17, 41.38], [1.67, 7.16, 39.22], [0.31, 5.12, 39.1], [4.36, 5.12, 37.08], [3.0, 7.17, 37.13], [1.66, 7.17, 35.08], [0.3, 5.12, 35.08], [4.38, 5.12, 33.05], [3.03, 7.17, 33.05], [1.66, 7.17, 31.03], [0.3, 5.12, 31.03], [4.4, 5.14, 28.95], [3.0, 7.15, 28.97], [1.66, 7.17, 26.9], [0.24, 5.1, 26.81], [4.0, 5.05, 24.93], [3.2, 7.34, 25.01], [3.95, 9.22, 40.71], [2.83, 11.26, 41.38], [1.67, 11.26, 39.22], [0.31, 9.21, 39.1], [4.36, 9.22, 37.08], [3.0, 11.27, 37.13], [1.66, 11.26, 35.08], [0.3, 9.22, 35.08], [4.38, 9.22, 33.05], [3.03, 11.26, 33.05], [1.66, 11.26, 31.03], [0.3, 9.22, 31.03], [4.37, 9.2, 29.01], [3.04, 11.26, 29.02], [1.75, 11.29, 26.96], [0.42, 9.26, 27.08], [4.58, 9.42, 25.09], [3.01, 11.28, 24.87], [3.95, 1.02, 40.71], [2.83, 3.07, 41.38], [1.67, 3.07, 39.22], [0.31, 1.02, 39.1], [4.36, 1.02, 37.08], [3.0, 3.07, 37.13], [1.66, 3.07, 35.08], [0.3, 1.02, 35.08], [4.38, 1.02, 33.05], [3.03, 3.07, 33.05], [1.66, 3.07, 31.03], [0.3, 1.02, 31.03], [4.36, 1.01, 29.02], [3.05, 3.09, 29.03], [1.55, 3.04, 27.11], [0.3, 0.97, 27.01], [4.32, 0.98, 25.06], [2.8, 2.9, 25.09]], "largest_force_eV_per_A": 0.033}, "notes_on_the_results": {"warnings": ["The joined cell has rearranged, moving an atom of N in ZnCN₂ by 1.3 Å, and another search could end elsewhere."]}, "run_times": ["structure search with the learned potential PET-MAD and D3 (150 atoms): 485 s on 16 vCPUs (AMD EPYC).", "r²SCAN+rVV10 potentials and edges of a bulk crystal in our DFT code, 2 runs (2 to 16 atoms): 4 to 10 s each on 16 vCPUs (AMD EPYC).", "HSE06 band edges of a bulk crystal in our DFT code, 2 runs (2 to 16 atoms): 6 to 15 s each on 16 vCPUs (AMD EPYC).", "r²SCAN+rVV10 relaxation of a slab in our DFT code, 3 runs (54 to 150 atoms): 29 to 523 s each on 16 vCPUs (AMD EPYC, Intel Xeon).", "r²SCAN+rVV10 single point of a slab in our DFT code, 3 runs (54 to 150 atoms): 32 to 162 s each on 16 vCPUs (AMD EPYC, Intel Xeon)."]}